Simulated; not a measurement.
{"formula": "Sr3PdIrO6", "space_group": "C2/c", "property": "magnetic ground state among collinear orders", "method": {"name": "r²SCAN", "program": "The DFT code, and the DFT code for spin–orbit coupling, in r²SCAN's locally collinear form", "known_error": "On insulators without a U in our tests, it told rightly whether a magnet has a net moment or is an antiferromagnet in 124 of 135, missed measured ordered moments by 0.4 μB on average, and gave an order to 9 of 22 that really have none. Its competing phases and elements may have used one too. Put on one zero, their energies agreed within 0.13 meV per atom in nine of ten, but about one magnetic run in fifty ended in another state."}, "notes": ["The moments are spins alone, and a site's is that within a sphere whose radius is about 0.4 of its atom's shortest bond. That holds only a third to three quarters of a 4d or 5d ion's spin.", "A label such as O1 counts that element's sites, in the structure's order.", "The values with spin–orbit coupling rest on a further run, with no atom moved and the spins started along c. All the others leave it out.", "The magnetic orders were compared without spin–orbit coupling, which is strong on Ir, and can change which is lowest."], "caution": "Some of these results are doubtful; see the notes after them.", "structure": {"cell": {"a": 9.442, "b": 9.793, "c": 6.757, "beta": 90.35}, "sites": [["Sr", "4e", 0, 0.5978, 0.25], ["Sr", "8f", 0.1843, 0.0763, 0.6249], ["Pd", "4e", 0, 0.1804, 0.25], ["Ir", "4c", 0.25, 0.25, 0], ["O", "8f", 0.0564, 0.1652, 0.9584], ["O", "8f", 0.153, 0.4269, 0.0658], ["O", "8f", 0.2163, 0.1801, 0.2812]], "relaxed_in": "r²SCAN", "starting_structure": "a guess, made by putting other elements into another crystal's structure, and relaxing or resizing it with learned potentials"}, "values": {"magnetic_order": "antiferromagnetic", "kind_of_order_is_decided_in_this_method": true, "net_moment_μB_per_formula_unit": 0.0, "site_moments_μB": {"Ir": [0.45, -0.45], "O1": [0.03, -0.03], "O2": [0.09, -0.09]}, "with_spin_orbit": {"sizes_of_spin_moments_μB": {"Ir": 0.25}, "net_spin_moment_μB_per_formula_unit": 0.25}, "without_it_on_the_same_k_points": {"sizes_of_spin_moments_μB": {"Ir": 0.46}, "net_spin_moment_μB_per_formula_unit": 0.0}, "list_of_orders": [{"order": "the ground state's order (spins opposed in all of the Ir–Ir pairs at 5.79 Å, all at 5.82 Å and all at 5.95 Å)", "energy_meV_per_magnetic_atom": -3.3}, {"order": "spins opposed in none of the Ir–Ir pairs at 5.79 Å, all at 5.82 Å and half at 5.95 Å", "energy_meV_per_magnetic_atom": -3.0}, {"order": "spins opposed in all of the Ir–Ir pairs at 5.79 Å, all at 5.82 Å and none at 5.95 Å", "energy_meV_per_magnetic_atom": -1.9}, {"order": "spins opposed in half of the Ir–Ir pairs at 5.79 Å, half at 5.82 Å and half at 5.95 Å", "energy_meV_per_magnetic_atom": -1.9}, {"order": "parallel spins", "energy_meV_per_magnetic_atom": 0}]}, "ground_state": {"method": "r²SCAN", "program": "The DFT code, and the DFT code for spin–orbit coupling, in r²SCAN's locally collinear form", "energy_above_hull_meV_per_atom": 7}, "notes_on_the_results": {"notes": ["By their coarse meshes of k-points, the list's energies can be several meV off.", "Spins are opposed in all of the Ir–Ir pairs at 5.79 Å and in all at 5.82 Å. The spins form alternating (110) layers, 3.4 Å apart.", "This is the lowest state found from 13 collinear starts. The list's distances and energies, per Ir, are from rougher runs with fewer k-points, on the structure relaxed from parallel spins. With the full k-points, and relaxed only where that promised a gain, this state lies 3.3 meV per Ir below parallel spins. Relaxing this order promised next to no gain, so its structure is the one to which the parallel start relaxed. The list leaves out further states, from 0.0 up. In the list, the state at 0 is a metal.", "Without a U, the gap in r²SCAN of a compound with moments on an open d shell can be several times too narrow.", "The two runs' gaps are 0.32 eV with the coupling and 0.33 eV without it. The gap with the coupling is given as it stands, so its difference from the ground state's own gap includes the change of PAW data. With the coupling, single spins ended up to 30° from their starting order and axis, so its changes include that.", "With spin–orbit coupling, Ir's spin density can point many ways within each atom, and r²SCAN has no unique form for that. The run with it takes the locally collinear form, which follows the spin's direction at each point. The gap and Ir's spin can depend strongly on that choice, and on the code. The projected form, which is the DFT code's default and takes only the spin along one axis, tends to give narrower gaps, and the multicollinear form wider ones. None is known to be the most accurate.", "The integral of the spin density's size, whatever its direction, is 1.05 μB per formula unit with the coupling and 1.05 without it."]}}